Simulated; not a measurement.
{"formula": "FrAgZrSe3", "space_group": "Cmcm", "property": "Bader charges", "method": {"name": "r²SCAN+rVV10, with Bader's analysis of the density", "program": "our DFT code", "known_error": "In our tests on over 100 crystals, our DFT code's and VASP's mean charges of an element differed by 0.01 e in the median, and by about 0.3 e at most, in perchlorates, where our DFT code's match a calculation with all the electrons."}, "notes": ["Sites are numbered by element in the order of the structure's list, and are given only where an element's atoms differ by 0.05 e or more.", "A Bader charge is not an oxidation state: in a salt it's usually smaller, and in an alloy it also counts how the atoms share the space.", "Our own script averages the atoms' charges, and gives any maximum of the density on a bond between two like atoms of a non-metal or metalloid to those atoms.", "The values leave out spin–orbit coupling.", "The remaining notes are on the crystal's structure and ground state.", "Nearly all the compounds of Fr from which the hull is built are copies of like elements' compounds, so a missing competing phase is likelier than usual.", "r²SCAN+rVV10 puts Cu's and Ag's filled d levels too high, so such a compound's gap is typically 0.6 to 1.1 eV too narrow, and can close."], "structure": {"cell": {"a": 3.999, "b": 16.184, "c": 10.52}, "sites": [["Fr", "4c", 0, 0.2528, 0.25], ["Ag", "4c", 0, 0.5445, 0.25], ["Zr", "4a", 0, 0, 0], ["Se", "4c", 0, 0.941, 0.25], ["Se", "8f", 0, 0.3856, 0.5321]], "relaxed_in": "r²SCAN+rVV10", "starting_structure": "a guess, made by putting other elements into a structure that a learned potential had relaxed, and scaling its cell"}, "values": {"mean_charges_e": {"Fr": 0.8, "Ag": 0.17, "Zr": 2.05, "Se": -1.01}, "charges_of_unlike_sites_e": {"Se1": -0.96, "Se2": -1.03}, "mean_basin_volumes_Å3": {"Fr": 39.6, "Ag": 19.8, "Zr": 13.9, "Se": 32.3}}, "ground_state": {"method": "r²SCAN+rVV10", "program": "our DFT code", "energy_above_hull_meV_per_atom": 12, "magnetic_order": "none"}, "run_times": {"this_property": ["Our DFT code, r²SCAN+rVV10 single point with Bader charges (12 atoms, 120 k-points): 82 s on 4 vCPUs (Intel Xeon)."]}}